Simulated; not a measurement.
{"series": "Adsorption of AlMe2Cl on bare Al₂O₃", "what_changes": "its form and face", "about": "These values are gathered from the members' own records, and the series may have further members that aren't given here. A pair of members is compared in the methods that have both. The methods disagree on it if two put it in opposite orders, each by more than any stated margin, and it's otherwise too close to tell if one is within that margin. Signs are counted likewise. A percentage is null where the mean size is within the margin. Agreement between methods doesn't show that they're right.", "quantities": [{"quantity": "adsorption energy, in eV", "methods_and_checks": ["Plane-wave PAW DFT, with one adsorbate in a periodic slab's cell. A learned potential proposed the poses, r²SCAN+rVV10 relaxed the best, and the other functionals took its lowest structure, which they relaxed again on metals and left as it was elsewhere, so another form may be lower in them. Each value is for the lowest structure found in which the adsorbate stays whole, counted from the clean slab and the free adsorbate, and is negative for binding. A member that reacted in every start, or in effect in its lowest structure, is missing. Reactions weren't searched for and no barrier was calculated, so a member with no remark on a lower product may be only metastable too. Members can also differ in their cell, as each one's coverage shows, and unlike surfaces in their slab's thickness and in how fully they're ended."], "members": [{"member": "bare α-Al₂O₃(0001)", "note": "0.7 per nm²; Al bonded to the surface's O at 1.86 Å; counted from the monomer, though its vapour can be largely dimers; its class is unchecked against measurements", "r²SCAN+rVV10": -4.46, "rev-vdW-DF2": -4.02, "RPBE-D3": -3.88, "HSE06-D3": -4.56, "ωB97M-V": -4.36}, {"member": "bare α-Al₂O₃(1-102)", "note": "0.8 per nm²; Al bonded to the surface's O at 1.91 Å; counted from the monomer, though its vapour can be largely dimers; its class is unchecked against measurements", "r²SCAN+rVV10": -3.08, "rev-vdW-DF2": -2.68, "RPBE-D3": -2.59, "HSE06-D3": -3.26, "ωB97M-V": -3.11}, {"member": "bare amorphous Al₂O₃", "note": "0.9 per nm²; Al bonded to the surface's O at 1.81 Å; counted from the monomer, though its vapour can be largely dimers; the search also met a lower product of a reaction, at -3.29 eV in r²SCAN+rVV10; its class is unchecked against measurements. ", "r²SCAN+rVV10": -2.85, "rev-vdW-DF2": -2.57, "RPBE-D3": -2.46, "HSE06-D3": -2.95, "ωB97M-V": -2.81}], "agreement": {"margin": 0.05, "all methods": {"on_each_member's_sign": {"agree": 3, "disagree": 0}, "on_each_pair's_order": {"agree": 3, "disagree": 0}}, "rev-vdW-DF2 against r²SCAN+rVV10": {"on_each_member's_sign": {"agree": 3, "disagree": 0}, "on_each_pair's_order": {"agree": 3, "disagree": 0}, "mean_difference": 0.373, "mean_absolute_difference_as_percent_of_the_mean_size": 10.8, "mean_absolute_difference_in_changes_between_members_as_percent_of_their_mean_size": 9.9}, "RPBE-D3 against r²SCAN+rVV10": {"on_each_member's_sign": {"agree": 3, "disagree": 0}, "on_each_pair's_order": {"agree": 3, "disagree": 0}, "mean_difference": 0.487, "mean_absolute_difference_as_percent_of_the_mean_size": 14.1, "mean_absolute_difference_in_changes_between_members_as_percent_of_their_mean_size": 11.8}, "HSE06-D3 against r²SCAN+rVV10": {"on_each_member's_sign": {"agree": 3, "disagree": 0}, "on_each_pair's_order": {"agree": 3, "disagree": 0}, "mean_difference": -0.127, "mean_absolute_difference_as_percent_of_the_mean_size": 3.7, "mean_absolute_difference_in_changes_between_members_as_percent_of_their_mean_size": 5.0}, "ωB97M-V against r²SCAN+rVV10": {"on_each_member's_sign": {"agree": 3, "disagree": 0}, "on_each_pair's_order": {"agree": 3, "disagree": 0}, "mean_difference": 0.0367, "mean_absolute_difference_as_percent_of_the_mean_size": 1.6, "mean_absolute_difference_in_changes_between_members_as_percent_of_their_mean_size": 8.1}}}]}